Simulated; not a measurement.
{"material": "I4/mcm TiSb₂(101) on P-3m1 CaMg₂As₂(10-11)", "family": "metals on semiconductors and insulators", "design": {"substrate": "CaMg2As2", "film": "TiSb2", "fit": 1}, "method": "One abrupt interface between two stoichiometric slabs in vacuum, at 0 K, with the film strained to the substrate. Indices are on the axes of each space group's standard setting. Each crystal was relaxed beforehand in r²SCAN+rVV10 in VASP. The learned potential PET-MAD ranked its faces and endings, and with D3 chose the arrangement, and but for magnetic metals and some other magnets set the film's thinning and inner displacements and each slab's far face, which DFT holds as they are. r²SCAN+rVV10 in our DFT code (PAW, 480 eV, dipole correction) relaxed up to 6 Å on each side of the interface, and the same atoms of each slab alone, for up to three pairs of endings. The values are those of the pair with the highest work of separation less the cost of its two cuts, which is the potential's less what the bare slabs gain in DFT. Band edges are those of the unstrained bulk crystals in HSE06, plus any spin–orbit shift from r²SCAN in VASP, lined up by the atoms' potentials in each slab's middle, and followed to the interface along any field there.", "check_against_measurements": {"summary": "The barriers were compared with published measurements on 249 pairs, whatever face was measured and with a pair's two barriers related by its measured gap, and were 0.45 eV off for electrons and 0.53 for holes (root mean square), with the largest misses on wide gaps. Their differences between two substrates under one metal beat predicting none, though for electrons only narrowly without the gaps of over 5 eV, but those between two metals on one substrate didn't: they were 0.44 eV off against 0.38, though 70% of those measured at 0.2 eV or more had the right sign. The works were compared with those of 62 pairs, mostly from liquid drops on ceramics or glass and then raised by 28% (the median by which the solid metals' calculated surface energies exceed their liquids' measured surface tensions), and were 0.76 J/m² too high on average, most of all on nitrides, SiC and diamond, and their differences were worse than predicting none (1.04 against 0.54 J/m²). The dipole is unchecked. Where two metals' barriers were calculated to differ by 0.65 eV or more, the measured difference was typically a third of that, so a ranking of metals is the calculation's, and may not hold in real contacts. The 25 electron barriers that were calculated at 0.6 eV or less, with 1.5 eV or more for holes, were 0.5 eV too low on average. About a fifth of the library was added after this comparison: most of its magnets, ordered alloys and semimetals, every crystal of over 24 atoms, and those with Pr, Nd or a noble gas. Eleven electron barriers with those metals, seven of them Cr's, were then 0.77 eV off, or 0.43 without Cr on BN, which was 2.2 eV too low. Three more were stopped unfinished.", "properties": {"electron barrier": {"bar": "missed, with an error in a change of substrate of 0.63 eV, against a bar of 0.40 and 1.31 for predicting no change", "least_change_taken_as_resolved": "0.65 eV"}, "hole barrier": {"bar": "missed, with an error in a change of substrate of 0.80 eV, against a bar of 0.40 and 1.71 for predicting no change", "least_change_taken_as_resolved": "0.8 eV"}}, "failed": {"a barrier's change between two metals on one substrate": "an error of 0.44 eV, against a bar of 0.40 and 0.38 for predicting no change", "work of separation": "an error in a change of 1.04 J/m², against a bar of 0.45 and 0.54 for predicting no change"}}, "known_limit": "Against measurements of liquid metals on crystals with a gap, this method's works of separation did worse than predicting no change. They are those of ideal, clean faces, and can be many times the measured ones, above all on diamond, SiC and nitrides.", "warnings": ["Nothing tests how far the two crystals would react in time, or whether this interface could be grown. Other faces, endings or oxygen contents can give very different values."], "caution": "Some of these results are doubtful; see the notes after them.", "substrate": {"formula": "CaMg2As2", "space_group": "P-3m1", "lattice_lengths_A": [4.335, 4.335, 7.099], "face": "(10-11)", "cells_in_the_ending": 1, "outer_planes_before_relaxing": "Mg, CaAs at 0.9 Å, As at 1.3 Å, Mg at 2.0 Å", "on_the_relaxed_bare_face": "each element's outermost atom lies at a depth of 0.0 Å for Mg, 0.4 Å for As and 0.8 Å for Ca", "hse06_gap_eV": 1.84, "r2scan_rvv10_gap_without_spin_orbit_coupling_eV": 1.64, "spin_orbit_coupling_included": true, "bare_ionisation_energy_eV": 4.03, "bare_electron_affinity_eV": 2.19}, "film": {"formula": "TiSb2", "space_group": "I4/mcm", "lattice_lengths_A": [6.677, 6.677, 5.785], "face": "(101)", "cells_in_the_ending": 1, "outer_planes_before_relaxing": "Sb, Ti at 0.4 Å, Sb at 0.9 Å, Sb at 2.2 Å", "on_the_relaxed_bare_face": "each element's outermost atom lies at a depth of 0.0 Å for Sb and 0.7 Å for Ti", "note": "The lattice lengths are the unstrained crystal's, and the bare levels the strained film's.", "bare_work_function_eV": 4.5}, "fit": "5 cells of TiSb₂(101) on 4 of CaMg₂As₂(10-11), with [10-1] along [1-210], in 139.3 Å² and 210 atoms; the film is strained by −1.8% and −3.8% in the plane and +2.5% along its normal", "values": {"electron_barrier_eV": 1.21, "hole_barrier_eV": 0.63, "work_of_separation_J_per_m2": 0.67, "shortest_distance_across_A": 2.67, "interface_dipole_eV": 1.11}, "standard_errors": {}, "definitions": {"electron_barrier_eV": "The substrate's conduction edge less the Fermi level.", "hole_barrier_eV": "The Fermi level less the substrate's valence edge.", "work_of_separation_J_per_m2": "The energy to part the interface into two relaxed slabs, with the film still strained.", "shortest_distance_across_A": "The shortest distance between an atom of the substrate and one of the film.", "interface_dipole_eV": "How far joining raises the film's levels against the substrate's, from where a common vacuum level puts them."}, "search": ["the learned potential PET-MAD, with D3's dispersion, relaxed 32 placings, and has a work of separation of 0.80 J/m² for this one", "CaMg₂As₂ ends, before relaxing and in one cell of its face, in Mg, CaAs at 0.9 Å, As at 1.3 Å, Mg at 2.0 Å", "TiSb₂ ends, before relaxing and in one cell of its face, in Sb, Ti at 0.4 Å, Sb at 0.9 Å, Sb at 2.2 Å"], "other_endings": [], "bonding": "shortest distance across 2.67 Å (Sb–As, the film's atom first); contacts within 1.17 times their covalent radii and 0.7 Å of both atoms' shortest: Sb–As 0.7 per nm² at 2.67 Å, Sb–Mg 5.0 per nm² at 2.73–3.25 Å, Ti–As 2.2 per nm² at 2.97–3.10 Å, Ti–Mg 2.2 per nm² at 3.05–3.15 Å, Sb–Ca 2.9 per nm² at 3.28–3.55 Å, Ti–Ca 1.4 per nm² at 3.74–3.75 Å", "structure": {"cell_A": [[8.671, 0.0, 0.0], [-4.335, 16.062, 0.0], [0.0, 0.0, 46.08]], "symbols": "Mg As Ca As Mg Mg As Ca As Mg Mg As Ca As Mg Mg As Ca As Mg Mg As Ca As Mg Mg As Ca As Mg Mg As Ca As Mg Mg As Ca As Mg Mg As Ca As Mg Mg As Ca As Mg Mg As Ca As Mg Mg As Ca As Mg Mg As Ca As Mg Mg As Ca As Mg Mg As Ca As Mg Mg As Ca As Mg Mg As Ca As Mg Mg As Ca As Mg Mg As Ca As Mg Mg As Ca As Mg Mg As Ca As Mg Mg As Ca As Mg Mg As Ca As Mg Mg As Ca As Mg Sb Ti Sb Sb Ti Sb Sb Ti Sb Sb Ti Sb Sb Ti Sb Sb Ti Sb Sb Ti Sb Sb Ti Sb Sb Ti Sb Sb Ti Sb Sb Ti Sb Sb Ti Sb Sb Ti Sb Sb Ti Sb Sb Ti Sb Sb Ti Sb Sb Ti Sb Sb Ti Sb Sb Ti Sb Sb Ti Sb Sb Ti Sb Sb Ti Sb Sb Ti Sb Sb Ti Sb Sb Ti Sb Sb Ti Sb Sb Ti Sb Sb Ti Sb Sb Ti Sb Sb Ti Sb", "substrate_atoms": 120, "positions_from_the_learned_potential_A": [[2.17, 3.81, 6.91], [-0.0, 5.14, 7.34], [2.17, 7.33, 7.71], [2.17, 1.39, 7.88], [-0.0, 2.65, 8.7], [-0.0, 5.54, 9.96], [2.17, 6.88, 10.68], [2.17, 1.02, 10.97], [-0.0, 3.16, 11.28], [2.17, 4.48, 11.97], [2.17, 7.33, 13.29], [2.17, 0.61, 14.01], [0.0, 2.76, 14.29], [2.17, 4.92, 14.56], [0.0, 6.23, 15.28], [2.17, 1.05, 16.61], [0.0, 2.36, 17.33], [2.17, 4.52, 17.61], [-0.0, 6.68, 17.88], [2.17, 7.99, 18.6], [-0.0, 2.81, 19.93], [2.17, 4.07, 20.63], [0.01, 6.27, 20.88], [-0.06, 0.4, 21.23], [2.14, 1.65, 21.99], [2.17, 4.66, 23.13], [0.05, 5.91, 23.86], [4.22, 16.04, 24.26], [2.09, 2.05, 24.66], [-0.04, 3.47, 24.91], [-0.0, 11.84, 6.91], [-2.17, 13.17, 7.34], [-0.0, 15.37, 7.71], [-0.0, 9.42, 7.88], [-2.17, 10.68, 8.7], [-2.17, 13.57, 9.96], [-0.0, 14.91, 10.68], [-0.0, 9.05, 10.97], [-2.17, 11.19, 11.28], [0.0, 12.51, 11.97], [-0.0, 15.36, 13.29], [0.0, 8.64, 14.01], [-2.17, 10.8, 14.29], [-0.0, 12.95, 14.56], [-2.17, 14.26, 15.28], [-0.0, 9.08, 16.61], [-2.17, 10.39, 17.33], [-0.0, 12.55, 17.61], [-2.17, 14.71, 17.88], [0.0, 16.02, 18.6], [-2.17, 10.84, 19.93], [0.01, 12.16, 20.67], [-2.16, 14.31, 20.86], [-2.14, 8.43, 21.2], [0.01, 9.74, 21.84], [-0.09, 12.53, 23.35], [-2.18, 14.11, 23.73], [-2.06, 7.97, 24.28], [0.21, 10.02, 24.44], [-2.67, 12.58, 25.66], [6.5, 3.81, 6.91], [4.33, 5.14, 7.34], [6.5, 7.33, 7.71], [6.5, 1.39, 7.88], [4.33, 2.65, 8.7], [4.33, 5.54, 9.96], [6.5, 6.88, 10.68], [6.5, 1.02, 10.97], [4.33, 3.16, 11.28], [6.5, 4.48, 11.97], [6.5, 7.33, 13.29], [6.5, 0.61, 14.01], [4.34, 2.76, 14.29], [6.5, 4.92, 14.56], [4.34, 6.23, 15.28], [6.5, 1.05, 16.61], [4.34, 2.36, 17.33], [6.5, 4.52, 17.61], [4.34, 6.68, 17.88], [6.5, 7.99, 18.6], [4.34, 2.81, 19.93], [6.5, 4.14, 20.58], [4.36, 6.28, 20.88], [4.34, 0.41, 21.22], [6.47, 1.79, 21.9], [6.49, 4.65, 23.15], [4.36, 5.93, 23.88], [-0.03, 16.0, 24.28], [6.39, 2.29, 24.51], [4.16, 3.61, 25.11], [4.33, 11.84, 6.91], [2.17, 13.17, 7.34], [4.33, 15.37, 7.71], [4.33, 9.42, 7.88], [2.17, 10.68, 8.7], [2.17, 13.57, 9.96], [4.33, 14.91, 10.68], [4.34, 9.05, 10.97], [2.17, 11.19, 11.28], [4.34, 12.51, 11.97], [4.34, 15.36, 13.29], [4.34, 8.64, 14.01], [2.17, 10.8, 14.29], [4.34, 12.95, 14.56], [2.17, 14.26, 15.28], [4.34, 9.08, 16.61], [2.17, 10.39, 17.33], [4.34, 12.55, 17.61], [2.17, 14.71, 17.88], [4.34, 16.02, 18.6], [2.17, 10.84, 19.93], [4.31, 12.16, 20.66], [2.12, 14.31, 20.93], [2.23, 8.46, 21.21], [4.43, 9.77, 21.97], [4.37, 12.7, 23.2], [2.07, 13.79, 24.4], [2.24, 7.92, 24.11], [4.76, 10.35, 24.58], [2.38, 11.25, 25.13], [0.05, 5.87, 39.17], [6.65, 3.96, 38.5], [0.44, 2.68, 38.38], [2.15, 4.67, 36.95], [4.78, 3.69, 36.36], [7.38, 4.73, 35.88], [0.26, 2.74, 34.6], [2.89, 3.75, 34.12], [1.17, 5.94, 33.69], [7.04, 4.69, 32.34], [1.02, 3.69, 31.9], [3.64, 4.7, 31.47], [0.8, 5.96, 30.19], [-0.92, 3.75, 29.78], [1.78, 2.81, 29.14], [3.42, 4.79, 27.77], [6.11, 3.6, 27.46], [-0.1, 4.78, 27.3], [0.05, 12.29, 39.17], [-2.02, 10.39, 38.5], [0.44, 9.11, 38.38], [2.15, 11.1, 36.95], [4.78, 10.11, 36.36], [-1.29, 11.16, 35.88], [0.26, 9.17, 34.6], [2.89, 10.17, 34.12], [1.17, 12.36, 33.69], [-1.63, 11.12, 32.34], [0.98, 10.13, 31.88], [3.63, 11.11, 31.44], [0.78, 12.36, 30.02], [-0.94, 10.13, 29.58], [1.7, 9.21, 29.21], [3.25, 11.19, 27.9], [5.77, 10.05, 27.3], [-0.38, 11.27, 26.72], [4.39, 9.08, 39.17], [2.31, 7.18, 38.5], [4.78, 5.9, 38.38], [6.49, 7.88, 36.95], [0.45, 6.9, 36.36], [3.05, 7.95, 35.88], [4.6, 5.95, 34.6], [-1.44, 6.96, 34.12], [5.51, 9.15, 33.69], [2.7, 7.91, 32.34], [5.33, 6.91, 31.87], [-0.74, 7.94, 31.45], [5.12, 9.14, 30.03], [3.39, 6.95, 29.69], [6.02, 5.99, 29.06], [-1.13, 7.96, 27.61], [1.54, 6.93, 27.6], [3.87, 8.02, 26.94], [4.39, 2.65, 39.17], [2.31, 0.75, 38.5], [0.44, 15.53, 38.38], [6.49, 1.46, 36.95], [0.45, 0.47, 36.36], [3.05, 1.52, 35.88], [0.26, 15.59, 34.6], [7.23, 0.53, 34.12], [5.51, 2.72, 33.69], [2.7, 1.48, 32.34], [5.34, 0.48, 31.89], [7.98, 1.48, 31.47], [5.15, 2.73, 30.11], [3.42, 0.53, 29.75], [1.77, 15.63, 29.15], [7.87, 1.54, 27.93], [1.78, 0.58, 27.38], [4.48, 1.31, 27.22], [4.39, 15.5, 39.17], [2.31, 13.6, 38.5], [4.78, 12.32, 38.38], [-2.18, 14.31, 36.95], [0.45, 13.32, 36.36], [3.05, 14.37, 35.88], [4.6, 12.38, 34.6], [-1.44, 13.38, 34.12], [-3.16, 15.57, 33.69], [2.7, 14.33, 32.34], [-3.34, 13.32, 31.87], [-0.7, 14.31, 31.45], [-3.51, 15.58, 30.07], [3.42, 13.38, 29.69], [-2.6, 12.38, 29.09], [-0.93, 14.42, 27.85], [1.65, 13.42, 27.27], [4.31, 14.38, 27.11]], "relaxed_positions_A": [[2.17, 3.81, 6.91], [-0.0, 5.14, 7.34], [2.17, 7.33, 7.71], [2.17, 1.39, 7.88], [-0.0, 2.65, 8.7], [-0.0, 5.54, 9.96], [2.17, 6.88, 10.68], [2.17, 1.02, 10.97], [-0.0, 3.16, 11.28], [2.17, 4.48, 11.97], [2.17, 7.33, 13.29], [2.17, 0.61, 14.01], [0.0, 2.76, 14.29], [2.17, 4.92, 14.56], [0.0, 6.23, 15.28], [2.17, 1.05, 16.61], [0.0, 2.36, 17.33], [2.17, 4.52, 17.61], [0.0, 6.68, 17.88], [2.17, 7.99, 18.6], [0.0, 2.81, 19.93], [2.17, 4.07, 20.65], [0.01, 6.27, 20.9], [-0.06, 0.39, 21.21], [2.14, 1.65, 21.99], [2.18, 4.64, 23.17], [0.04, 5.9, 23.88], [4.22, 16.03, 24.24], [2.1, 2.02, 24.67], [-0.04, 3.42, 24.9], [-0.0, 11.84, 6.91], [-2.17, 13.17, 7.34], [-0.0, 15.37, 7.71], [-0.0, 9.42, 7.88], [-2.17, 10.68, 8.7], [-2.17, 13.57, 9.96], [-0.0, 14.91, 10.68], [-0.0, 9.05, 10.97], [-2.17, 11.19, 11.28], [0.0, 12.51, 11.97], [0.0, 15.36, 13.29], [0.0, 8.64, 14.01], [-2.17, 10.8, 14.29], [0.0, 12.95, 14.56], [-2.17, 14.26, 15.28], [0.0, 9.08, 16.61], [-2.17, 10.39, 17.33], [0.0, 12.55, 17.61], [-2.17, 14.71, 17.88], [0.0, 16.02, 18.6], [-2.17, 10.84, 19.93], [0.01, 12.15, 20.68], [-2.16, 14.31, 20.87], [-2.15, 8.43, 21.19], [0.01, 9.74, 21.85], [-0.1, 12.53, 23.36], [-2.17, 14.11, 23.76], [-2.07, 7.96, 24.3], [0.21, 10.03, 24.48], [-2.71, 12.53, 25.67], [6.5, 3.81, 6.91], [4.33, 5.14, 7.34], [6.5, 7.33, 7.71], [6.5, 1.39, 7.88], [4.33, 2.65, 8.7], [4.33, 5.54, 9.96], [6.5, 6.88, 10.68], [6.5, 1.02, 10.97], [4.33, 3.16, 11.28], [6.5, 4.48, 11.97], [6.5, 7.33, 13.29], [6.5, 0.61, 14.01], [4.34, 2.76, 14.29], [6.5, 4.92, 14.56], [4.34, 6.23, 15.28], [6.5, 1.05, 16.61], [4.34, 2.36, 17.33], [6.5, 4.52, 17.61], [4.34, 6.68, 17.88], [6.5, 7.99, 18.6], [4.34, 2.81, 19.93], [6.51, 4.14, 20.57], [4.36, 6.28, 20.9], [4.34, 0.4, 21.21], [6.47, 1.78, 21.88], [6.49, 4.63, 23.15], [4.37, 5.9, 23.91], [-0.0, 16.0, 24.25], [6.39, 2.26, 24.46], [4.19, 3.57, 25.14], [4.33, 11.84, 6.91], [2.17, 13.17, 7.34], [4.33, 15.37, 7.71], [4.33, 9.42, 7.88], [2.17, 10.68, 8.7], [2.17, 13.57, 9.96], [4.33, 14.91, 10.68], [4.34, 9.05, 10.97], [2.17, 11.19, 11.28], [4.34, 12.51, 11.97], [4.34, 15.36, 13.29], [4.34, 8.64, 14.01], [2.17, 10.8, 14.29], [4.34, 12.95, 14.56], [2.17, 14.26, 15.28], [4.34, 9.08, 16.61], [2.17, 10.39, 17.33], [4.34, 12.55, 17.61], [2.17, 14.71, 17.88], [4.34, 16.02, 18.6], [2.17, 10.84, 19.93], [4.31, 12.16, 20.64], [2.12, 14.3, 20.93], [2.22, 8.47, 21.21], [4.42, 9.78, 21.97], [4.39, 12.69, 23.19], [2.08, 13.78, 24.37], [2.25, 7.91, 24.13], [4.75, 10.33, 24.57], [2.4, 11.26, 25.13], [0.02, 5.9, 39.25], [6.61, 3.99, 38.57], [0.41, 2.72, 38.46], [2.11, 4.7, 37.03], [4.75, 3.72, 36.44], [7.34, 4.77, 35.96], [0.23, 2.77, 34.67], [2.85, 3.78, 34.2], [1.13, 5.97, 33.76], [7.0, 4.73, 32.42], [1.0, 3.72, 31.98], [3.62, 4.73, 31.55], [0.8, 5.98, 30.26], [-0.92, 3.79, 29.86], [1.77, 2.82, 29.18], [3.43, 4.83, 27.85], [6.1, 3.64, 27.54], [-0.13, 4.77, 27.28], [0.02, 12.32, 39.25], [-2.06, 10.42, 38.57], [0.41, 9.14, 38.46], [2.11, 11.13, 37.03], [4.75, 10.14, 36.44], [-1.33, 11.19, 35.96], [0.23, 9.2, 34.67], [2.85, 10.2, 34.2], [1.13, 12.39, 33.76], [-1.67, 11.15, 32.42], [0.96, 10.14, 31.98], [3.61, 11.15, 31.52], [0.79, 12.38, 30.1], [-0.93, 10.19, 29.69], [1.65, 9.22, 29.2], [3.26, 11.22, 27.96], [5.76, 10.01, 27.39], [-0.41, 11.25, 26.78], [4.35, 9.11, 39.25], [2.28, 7.21, 38.57], [4.74, 5.93, 38.46], [6.45, 7.91, 37.03], [0.41, 6.93, 36.44], [3.01, 7.98, 35.96], [4.56, 5.98, 34.67], [-1.48, 6.99, 34.2], [5.47, 9.18, 33.76], [2.67, 7.94, 32.42], [5.31, 6.93, 31.97], [-0.75, 7.96, 31.54], [5.13, 9.18, 30.13], [3.4, 7.02, 29.79], [6.03, 6.01, 29.17], [-1.1, 7.97, 27.72], [1.56, 6.86, 27.66], [3.84, 8.0, 26.98], [4.35, 2.69, 39.25], [2.28, 0.78, 38.57], [0.41, 15.57, 38.46], [6.45, 1.49, 37.03], [0.41, 0.51, 36.44], [3.01, 1.55, 35.96], [0.23, 15.62, 34.67], [7.19, 0.57, 34.2], [5.47, 2.76, 33.76], [2.67, 1.51, 32.42], [5.33, 0.51, 31.96], [7.97, 1.5, 31.55], [5.11, 2.76, 30.16], [3.42, 0.56, 29.81], [1.76, 15.66, 29.19], [7.87, 1.6, 27.97], [1.78, 0.59, 27.4], [4.5, 1.29, 27.24], [4.35, 15.54, 39.25], [2.28, 13.63, 38.57], [4.74, 12.35, 38.46], [-2.22, 14.34, 37.03], [0.41, 13.35, 36.44], [3.01, 14.4, 35.96], [4.56, 12.41, 34.67], [-1.48, 13.42, 34.2], [-3.2, 15.6, 33.76], [2.67, 14.36, 32.42], [-3.35, 13.34, 31.96], [-0.7, 14.33, 31.52], [-3.52, 15.61, 30.14], [3.43, 13.43, 29.76], [-2.61, 12.42, 29.16], [-0.94, 14.44, 27.91], [1.68, 13.43, 27.3], [4.33, 14.38, 27.11]], "largest_force_eV_per_A": 0.024}, "notes_on_the_results": {"warnings": ["The joined cell has rearranged, moving an atom of Mg in CaMg₂As₂ by 1.2 Å, and another search could end elsewhere."]}, "run_times": ["structure search with the learned potential PET-MAD and D3 (210 atoms): 260 s on 16 vCPUs (AMD EPYC).", "r²SCAN+rVV10 potentials and edges of a bulk crystal in our DFT code (5 atoms): 8 s on 16 vCPUs (AMD EPYC).", "HSE06 band edges of a bulk crystal in our DFT code (5 atoms): 8 s on 16 vCPUs (AMD EPYC).", "r²SCAN+rVV10 relaxation of a slab in our DFT code, 3 runs (90 to 210 atoms): 214 to 1,219 s each on 16 vCPUs (Intel Xeon).", "r²SCAN+rVV10 single point of a slab in our DFT code, 3 runs (90 to 210 atoms): 188 to 941 s each on 16 vCPUs (Intel Xeon)."]}